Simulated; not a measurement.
{"material": "Cmcm Pd₃S(001) on Pmc2₁ AlGaN₂(100) [wurtzite (11-20)]", "family": "metals on semiconductors and insulators", "design": {"substrate": "AlGaN2", "film": "Pd3S", "fit": 1}, "method": "One abrupt interface between two stoichiometric slabs in vacuum, at 0 K, with the film strained to the substrate. Indices are on the axes of each space group's standard setting. Each crystal was relaxed beforehand in r²SCAN+rVV10 in VASP. The learned potential PET-MAD ranked its faces and endings, and with D3 chose the arrangement, and but for magnetic metals and some other magnets set the film's thinning and inner displacements and each slab's far face, which DFT holds as they are. r²SCAN+rVV10 in our DFT code (PAW, 480 eV, dipole correction) relaxed up to 6 Å on each side of the interface, and the same atoms of each slab alone, for up to three pairs of endings. The values are those of the pair with the highest work of separation less the cost of its two cuts, which is the potential's less what the bare slabs gain in DFT. That pair's bare film is then compared, by its shape, with a table, made once beforehand, of the substrates that this library's calculations relaxed for the same cut of its face. Here the most like of them lies clearly above the lowest in a cell that tiles this one, of those with no more paired anions. So the film is also started from that lowest slab, strained to fit, and relaxed and run in the same way as the search's. It ends 0.16 J/m² lower, so the work of separation, the film's bare levels and the dipole are that film's. Band edges are those of the unstrained bulk crystals in HSE06, plus any spin–orbit shift, lined up by the atoms' potentials in each slab's middle, and followed to the interface along any field there. The spin–orbit shifts of AlGaN₂ are from r²SCAN in VASP.", "check_against_measurements": {"summary": "The barriers were compared with published measurements on 249 pairs, whatever face was measured and with a pair's two barriers related by its measured gap, and were 0.45 eV off for electrons and 0.53 for holes (root mean square), with the largest misses on wide gaps. Their differences between two substrates under one metal beat predicting none, though for electrons only narrowly without the gaps of over 5 eV, but those between two metals on one substrate didn't: they were 0.44 eV off against 0.38, though 70% of those measured at 0.2 eV or more had the right sign. The works were compared with those of 62 pairs, mostly from liquid drops on ceramics or glass and then raised by 28% (the median by which the solid metals' calculated surface energies exceed their liquids' measured surface tensions), and were 0.76 J/m² too high on average, most of all on nitrides, SiC and diamond, and their differences were worse than predicting none (1.04 against 0.54 J/m²). The dipole is unchecked. Where two metals' barriers were calculated to differ by 0.65 eV or more, the measured difference was typically a third of that, so a ranking of metals is the calculation's, and may not hold in real contacts. The 25 electron barriers that were calculated at 0.6 eV or less, with 1.5 eV or more for holes, were 0.5 eV too low on average. About a fifth of the library was added after this comparison: most of its magnets, ordered alloys and semimetals, every crystal of over 24 atoms, and those with Pr, Nd or a noble gas. Eleven electron barriers with those metals, seven of them Cr's, were then 0.77 eV off, or 0.43 without Cr on BN, which was 2.2 eV too low. Three more were stopped unfinished.", "properties": {"electron barrier": {"bar": "missed, with an error in a change of substrate of 0.63 eV, against a bar of 0.40 and 1.31 for predicting no change", "least_change_taken_as_resolved": "0.65 eV"}, "hole barrier": {"bar": "missed, with an error in a change of substrate of 0.80 eV, against a bar of 0.40 and 1.71 for predicting no change", "least_change_taken_as_resolved": "0.8 eV"}}, "failed": {"a barrier's change between two metals on one substrate": "an error of 0.44 eV, against a bar of 0.40 and 0.38 for predicting no change", "work of separation": "an error in a change of 1.04 J/m², against a bar of 0.45 and 0.54 for predicting no change"}}, "known_limit": "Against measurements of liquid metals on crystals with a gap, this method's works of separation did worse than predicting no change. They are those of ideal, clean faces, and can be many times the measured ones, above all on diamond, SiC and nitrides.", "warnings": ["Under this face, AlGaN₂'s ordered cell has planes with unlike shares of Ga and Al, where a random alloy's are alike. So its bare levels and the values belong to this ordering and ending, and needn't be the alloy's.", "AlGaN₂ is a small ordered cell, which stands for a crystal whose mixed atoms are usually disordered. Its gap and band edges may differ from a random one's by a few tenths of an eV.", "Nothing tests how far the two crystals would react in time, or whether this interface could be grown. Other faces, endings or oxygen contents can give very different values."], "caution": "Some of these results are doubtful; see the notes after them.", "substrate": {"formula": "AlGaN2", "space_group": "Pmc2_1", "lattice_lengths_A": [3.141, 5.435, 5.088], "face": "(100)", "cells_in_the_ending": 1, "outer_planes_before_relaxing": "Al₂N₂, Ga₂N₂ at 1.6 Å", "on_the_relaxed_bare_face": "each element's outermost atom lies at a depth of 0.0 Å for N, 0.2 Å for Al and 1.5 Å for Ga", "hse06_gap_eV": 4.39, "r2scan_rvv10_gap_without_spin_orbit_coupling_eV": 3.55, "spin_orbit_coupling_included": true, "bare_ionisation_energy_eV": 6.69, "bare_electron_affinity_eV": 2.3}, "film": {"formula": "Pd3S", "space_group": "Cmcm", "lattice_lengths_A": [7.367, 5.358, 6.299], "face": "(001)", "cells_in_the_ending": 1, "outer_planes_before_relaxing": "Pd, Pd₂S at 1.6 Å", "on_the_relaxed_bare_face": "each element's outermost atom lies at a depth of 0.0 Å for S and 0.4 Å for Pd", "note": "The lattice lengths are the unstrained crystal's, and the bare levels the strained film's.", "bare_work_function_eV": 5.24}, "fit": "4 cells of Pd₃S(001) on 3 of AlGaN₂(100), with [010] along [010], in 83.0 Å² and 208 atoms; the film is strained by +3.6% and +1.4% in the plane and −5.4% along its normal", "values": {"electron_barrier_eV": 2.34, "hole_barrier_eV": 2.04, "work_of_separation_J_per_m2": 1.38, "shortest_distance_across_A": 2.14, "interface_dipole_eV": 0.6}, "standard_errors": {"electron_barrier_eV": 0.05, "hole_barrier_eV": 0.05, "work_of_separation_J_per_m2": 0.01, "shortest_distance_across_A": 0.02, "interface_dipole_eV": 0.09}, "definitions": {"electron_barrier_eV": "The substrate's conduction edge less the Fermi level.", "hole_barrier_eV": "The Fermi level less the substrate's valence edge.", "work_of_separation_J_per_m2": "The energy to part the interface into two relaxed slabs, with the film still strained.", "shortest_distance_across_A": "The shortest distance between an atom of the substrate and one of the film.", "interface_dipole_eV": "How far joining raises the film's levels against the substrate's, from where a common vacuum level puts them.", "standard_errors": "Rough allowances for tied endings or joined cells, a field in a slab, charge in r²SCAN's bands or a semimetal's gap on the k-mesh. They aren't statistical, and leave out the method's own error."}, "search": ["the learned potential PET-MAD, with D3's dispersion, relaxed 64 placings of 4 pairs of endings, and has a work of separation of 1.52 J/m² for this one, against its own bare slabs", "AlGaN₂ ends, before relaxing and in one cell of its face, in Al₂N₂, Ga₂N₂ at 1.6 Å", "Pd₃S ends, before relaxing and in one cell of its face, in Pd, Pd₂S at 1.6 Å", "AlGaN₂'s indices are on its ordered cell's axes, and its (100) is the (11-20) face of its parent wurtzite"], "other_endings": ["with AlGaN₂ ending in Ga₂N₂, Al₂N₂ at 1.6 Å, the search's own cells rank 0.02 J/m² behind in the same DFT, and that pair was taken no further", "with Pd₃S ending in Pd₂S, Pd at 1.6 Å, the search's own cells rank 0.17 J/m² behind in the same DFT, and that pair was taken no further", "another pair of endings ties with the first, in this ranking or in the potential's alone, so its values could have come first"], "bonding": "shortest distance across 2.14 Å (Pd–N, the film's atom first); contacts within 1.17 times their covalent radii and 0.7 Å of both atoms' shortest: Pd–N 7.2 per nm² at 2.14–2.35 Å, Pd–Al 9.6 per nm² at 2.44–2.78 Å", "structure": {"cell_A": [[0.0, 5.435, 0.0], [-15.263, 0.0, 0.0], [0.0, 0.0, 43.2]], "symbols": "Ga Ga N N Al Al N N Ga Ga N N Al Al N N Ga Ga N N Al Al N N Ga Ga N N Al Al N N Ga Ga N N Al Al N N Ga Ga N N Al Al N N Ga Ga N N Al Al N N Ga Ga N N Al Al N N Ga Ga N N Al Al N N Ga Ga N N Al Al N N Ga Ga N N Al Al N N Ga Ga N N Al Al N N Ga Ga N N Al Al N N Ga Ga N N Al Al N N Ga Ga N N Al Al N N Ga Ga N N Al Al N N Ga Ga N N Al Al N N Ga Ga N N Al Al N N Pd Pd S Pd Pd Pd S Pd Pd Pd S Pd Pd Pd S Pd Pd Pd S Pd Pd Pd S Pd Pd Pd S Pd Pd Pd S Pd Pd Pd S Pd Pd Pd S Pd Pd Pd S Pd Pd Pd S Pd Pd Pd S Pd Pd Pd S Pd Pd Pd S Pd Pd Pd S Pd", "substrate_atoms": 144, "positions_from_the_learned_potential_A": [[-5.21, 4.7, 7.17], [-7.75, 0.74, 7.17], [-7.02, 4.48, 6.99], [-9.56, 0.95, 6.99], [-7.63, 3.6, 8.49], [-5.08, 1.84, 8.5], [-9.52, 3.59, 8.52], [-6.97, 1.85, 8.52], [-5.09, 4.53, 10.12], [-7.63, 0.91, 10.12], [-7.05, 4.48, 10.1], [-9.6, 0.95, 10.1], [-7.63, 3.62, 11.67], [-5.09, 1.82, 11.67], [-9.53, 3.58, 11.67], [-6.98, 1.85, 11.67], [-5.09, 4.52, 13.24], [-7.63, 0.92, 13.24], [-7.05, 4.49, 13.24], [-9.6, 0.94, 13.24], [-7.63, 3.62, 14.81], [-5.09, 1.82, 14.81], [-9.52, 3.58, 14.81], [-6.98, 1.85, 14.81], [-5.09, 4.52, 16.38], [-7.63, 0.92, 16.38], [-7.05, 4.49, 16.38], [-9.6, 0.94, 16.38], [-7.63, 3.62, 17.95], [-5.09, 1.82, 17.95], [-9.52, 3.58, 17.95], [-6.98, 1.85, 17.95], [-5.08, 4.52, 19.52], [-7.63, 0.91, 19.52], [-7.04, 4.5, 19.52], [-9.59, 0.95, 19.52], [-7.62, 3.62, 21.08], [-5.08, 1.8, 21.06], [-9.51, 3.6, 21.06], [-6.97, 1.85, 21.09], [-5.09, 4.52, 22.68], [-7.68, 0.91, 22.65], [-7.04, 4.51, 22.66], [-9.61, 0.96, 22.64], [-7.68, 3.58, 24.15], [-5.19, 1.89, 23.99], [-9.52, 3.56, 24.09], [-7.0, 1.87, 24.15], [-0.12, 4.7, 7.17], [-2.66, 0.74, 7.17], [-1.93, 4.48, 6.99], [-4.47, 0.95, 6.99], [-2.54, 3.6, 8.49], [-15.26, 1.84, 8.5], [-4.43, 3.59, 8.52], [-1.88, 1.85, 8.52], [-0.0, 4.53, 10.12], [-2.55, 0.91, 10.12], [-1.97, 4.48, 10.1], [-4.51, 0.95, 10.1], [-2.55, 3.62, 11.67], [-0.0, 1.82, 11.67], [-4.44, 3.58, 11.67], [-1.89, 1.85, 11.67], [-0.0, 4.52, 13.24], [-2.55, 0.92, 13.24], [-1.96, 4.49, 13.24], [-4.51, 0.94, 13.24], [-2.54, 3.62, 14.81], [-0.0, 1.82, 14.81], [-4.43, 3.58, 14.81], [-1.89, 1.85, 14.81], [-0.0, 4.52, 16.38], [-2.55, 0.92, 16.38], [-1.96, 4.49, 16.38], [-4.51, 0.94, 16.38], [-2.54, 3.62, 17.95], [-0.0, 1.82, 17.95], [-4.43, 3.58, 17.95], [-1.89, 1.85, 17.95], [-0.0, 4.52, 19.52], [-2.54, 0.91, 19.52], [-1.96, 4.48, 19.53], [-4.49, 0.93, 19.51], [-2.54, 3.6, 21.1], [-0.0, 1.81, 21.08], [-4.43, 3.57, 21.1], [-1.89, 1.83, 21.11], [-15.25, 4.51, 22.71], [-2.53, 0.88, 22.7], [-1.93, 4.46, 22.7], [-4.48, 0.9, 22.63], [-2.56, 3.55, 24.24], [-0.05, 1.89, 24.12], [-4.39, 3.54, 24.18], [-1.87, 1.82, 24.26], [-10.3, 4.7, 7.17], [-12.84, 0.74, 7.17], [-12.1, 4.48, 6.99], [-14.65, 0.95, 6.99], [-12.72, 3.6, 8.49], [-10.17, 1.84, 8.5], [-14.61, 3.59, 8.52], [-12.06, 1.85, 8.52], [-10.18, 4.53, 10.12], [-12.72, 0.91, 10.12], [-12.14, 4.48, 10.1], [-14.68, 0.95, 10.1], [-12.72, 3.62, 11.67], [-10.18, 1.82, 11.67], [-14.61, 3.58, 11.67], [-12.07, 1.85, 11.67], [-10.18, 4.52, 13.24], [-12.72, 0.92, 13.24], [-12.14, 4.49, 13.24], [-14.68, 0.94, 13.24], [-12.72, 3.62, 14.81], [-10.18, 1.82, 14.81], [-14.61, 3.58, 14.81], [-12.06, 1.85, 14.81], [-10.18, 4.52, 16.38], [-12.72, 0.92, 16.38], [-12.14, 4.49, 16.38], [-14.68, 0.94, 16.38], [-12.72, 3.62, 17.95], [-10.18, 1.82, 17.95], [-14.61, 3.58, 17.95], [-12.06, 1.85, 17.95], [-10.17, 4.53, 19.5], [-12.72, 0.92, 19.51], [-12.13, 4.51, 19.5], [-14.68, 0.94, 19.52], [-12.73, 3.64, 21.05], [-10.18, 1.84, 21.07], [-14.62, 3.58, 21.1], [-12.07, 1.88, 21.07], [-10.17, 4.55, 22.6], [-12.73, 0.96, 22.65], [-12.11, 4.58, 22.59], [-14.68, 0.92, 22.66], [-12.67, 3.63, 24.03], [-10.19, 1.82, 24.23], [-14.49, 3.55, 24.23], [-12.04, 1.91, 24.17], [-4.02, 0.36, 35.85], [-6.95, 0.36, 35.85], [-5.48, 4.05, 36.21], [-1.67, 5.13, 34.6], [-6.99, 4.37, 33.1], [-3.99, 4.37, 33.09], [-5.49, 0.7, 33.08], [-1.67, 5.18, 31.61], [-4.01, 0.57, 30.2], [-6.98, 0.46, 30.24], [-5.47, 4.15, 30.02], [-1.59, 5.13, 28.7], [-7.11, 4.3, 26.78], [-4.08, 4.9, 27.61], [-5.77, 0.78, 26.9], [-1.95, 0.22, 25.73], [-7.83, 3.08, 35.85], [-10.77, 3.08, 35.85], [-9.3, 1.33, 36.21], [-5.49, 2.41, 34.6], [-10.81, 1.66, 33.1], [-7.81, 1.65, 33.09], [-9.3, 3.42, 33.08], [-5.49, 2.46, 31.61], [-7.83, 3.21, 30.25], [-10.78, 3.19, 30.13], [-9.24, 1.41, 30.06], [-5.72, 2.34, 28.61], [-10.74, 1.46, 27.16], [-7.94, 1.64, 26.2], [-9.31, 3.27, 27.21], [-4.89, 2.84, 26.17], [-11.65, 0.36, 35.85], [-14.58, 0.36, 35.85], [-13.12, 4.05, 36.21], [-9.3, 5.13, 34.6], [-14.62, 4.37, 33.1], [-11.62, 4.37, 33.09], [-13.12, 0.7, 33.08], [-9.31, 5.18, 31.61], [-11.57, 0.48, 30.13], [-14.57, 0.48, 30.2], [-13.08, 4.15, 30.09], [-9.21, 5.09, 28.59], [-14.64, 4.5, 27.09], [-11.69, 4.06, 26.91], [-12.9, 0.53, 27.21], [-9.54, 5.01, 25.61], [-0.2, 3.08, 35.85], [-3.14, 3.08, 35.85], [-1.67, 1.33, 36.21], [-13.12, 2.41, 34.6], [-3.18, 1.66, 33.1], [-0.17, 1.65, 33.09], [-1.67, 3.42, 33.08], [-13.12, 2.46, 31.61], [-0.14, 3.2, 30.13], [-3.21, 3.3, 30.27], [-1.7, 1.51, 30.11], [-13.08, 2.37, 28.64], [-2.97, 2.03, 27.82], [-0.25, 1.77, 27.36], [-1.61, 3.69, 26.9], [-13.51, 2.08, 25.76]], "relaxed_positions_A": [[-5.21, 4.7, 7.17], [-7.75, 0.74, 7.17], [-7.02, 4.48, 6.99], [-9.56, 0.95, 6.99], [-7.63, 3.6, 8.49], [-5.08, 1.84, 8.5], [-9.52, 3.59, 8.52], [-6.97, 1.85, 8.52], [-5.09, 4.53, 10.12], [-7.63, 0.91, 10.12], [-7.05, 4.48, 10.1], [-9.6, 0.95, 10.1], [-7.63, 3.62, 11.67], [-5.09, 1.82, 11.67], [-9.53, 3.58, 11.67], [-6.98, 1.85, 11.67], [-5.09, 4.52, 13.24], [-7.63, 0.92, 13.24], [-7.05, 4.49, 13.24], [-9.6, 0.94, 13.24], [-7.63, 3.62, 14.81], [-5.09, 1.82, 14.81], [-9.52, 3.58, 14.81], [-6.98, 1.85, 14.81], [-5.09, 4.52, 16.38], [-7.63, 0.92, 16.38], [-7.05, 4.49, 16.38], [-9.6, 0.94, 16.38], [-7.63, 3.62, 17.95], [-5.09, 1.82, 17.95], [-9.52, 3.58, 17.95], [-6.98, 1.85, 17.95], [-5.08, 4.51, 19.53], [-7.63, 0.92, 19.52], [-7.04, 4.5, 19.52], [-9.59, 0.95, 19.52], [-7.62, 3.62, 21.09], [-5.08, 1.8, 21.08], [-9.51, 3.6, 21.06], [-6.97, 1.85, 21.09], [-5.09, 4.51, 22.69], [-7.67, 0.92, 22.67], [-7.04, 4.52, 22.67], [-9.6, 0.97, 22.65], [-7.67, 3.62, 24.19], [-5.18, 1.85, 24.07], [-9.52, 3.57, 24.11], [-7.01, 1.9, 24.16], [-0.12, 4.7, 7.17], [-2.66, 0.74, 7.17], [-1.93, 4.48, 6.99], [-4.47, 0.95, 6.99], [-2.54, 3.6, 8.49], [-15.26, 1.84, 8.5], [-4.43, 3.59, 8.52], [-1.88, 1.85, 8.52], [-0.0, 4.53, 10.12], [-2.55, 0.91, 10.12], [-1.97, 4.48, 10.1], [-4.51, 0.95, 10.1], [-2.55, 3.62, 11.67], [-0.0, 1.82, 11.67], [-4.44, 3.58, 11.67], [-1.89, 1.85, 11.67], [-0.0, 4.52, 13.24], [-2.55, 0.92, 13.24], [-1.96, 4.49, 13.24], [-4.51, 0.94, 13.24], [-2.54, 3.62, 14.81], [-0.0, 1.82, 14.81], [-4.43, 3.58, 14.81], [-1.89, 1.85, 14.81], [-0.0, 4.52, 16.38], [-2.55, 0.92, 16.38], [-1.96, 4.49, 16.38], [-4.51, 0.94, 16.38], [-2.54, 3.62, 17.95], [-0.0, 1.82, 17.95], [-4.43, 3.58, 17.95], [-1.89, 1.85, 17.95], [-0.01, 4.51, 19.53], [-2.54, 0.91, 19.53], [-1.96, 4.48, 19.53], [-4.5, 0.93, 19.52], [-2.54, 3.6, 21.11], [-0.0, 1.8, 21.09], [-4.43, 3.58, 21.1], [-1.89, 1.83, 21.11], [-15.24, 4.5, 22.72], [-2.53, 0.88, 22.71], [-1.93, 4.45, 22.69], [-4.49, 0.9, 22.65], [-2.54, 3.55, 24.25], [-0.04, 1.86, 24.13], [-4.37, 3.51, 24.16], [-1.86, 1.81, 24.25], [-10.3, 4.7, 7.17], [-12.84, 0.74, 7.17], [-12.1, 4.48, 6.99], [-14.65, 0.95, 6.99], [-12.72, 3.6, 8.49], [-10.17, 1.84, 8.5], [-14.61, 3.59, 8.52], [-12.06, 1.85, 8.52], [-10.18, 4.53, 10.12], [-12.72, 0.91, 10.12], [-12.14, 4.48, 10.1], [-14.68, 0.95, 10.1], [-12.72, 3.62, 11.67], [-10.18, 1.82, 11.67], [-14.61, 3.58, 11.67], [-12.07, 1.85, 11.67], [-10.18, 4.52, 13.24], [-12.72, 0.92, 13.24], [-12.14, 4.49, 13.24], [-14.68, 0.94, 13.24], [-12.72, 3.62, 14.81], [-10.18, 1.82, 14.81], [-14.61, 3.58, 14.81], [-12.06, 1.85, 14.81], [-10.18, 4.52, 16.38], [-12.72, 0.92, 16.38], [-12.14, 4.49, 16.38], [-14.68, 0.94, 16.38], [-12.72, 3.62, 17.95], [-10.18, 1.82, 17.95], [-14.61, 3.58, 17.95], [-12.06, 1.85, 17.95], [-10.18, 4.53, 19.51], [-12.72, 0.92, 19.52], [-12.14, 4.51, 19.51], [-14.68, 0.94, 19.52], [-12.73, 3.64, 21.06], [-10.18, 1.84, 21.08], [-14.61, 3.58, 21.1], [-12.07, 1.88, 21.08], [-10.16, 4.55, 22.62], [-12.72, 0.96, 22.67], [-12.1, 4.57, 22.59], [-14.67, 0.91, 22.65], [-12.64, 3.63, 24.05], [-10.17, 1.82, 24.26], [-14.46, 3.51, 24.19], [-12.02, 1.9, 24.18], [-4.02, 0.27, 35.91], [-6.95, 0.27, 35.91], [-5.48, 3.96, 36.28], [-1.67, 5.04, 34.67], [-6.99, 4.28, 33.16], [-3.99, 4.28, 33.16], [-5.49, 0.62, 33.15], [-1.67, 5.09, 31.68], [-4.0, 0.57, 30.21], [-6.96, 0.45, 30.22], [-5.5, 4.07, 30.09], [-1.58, 5.15, 28.7], [-7.06, 4.4, 26.72], [-4.07, 5.06, 27.63], [-5.71, 0.85, 26.74], [-1.97, 0.23, 25.77], [-7.83, 2.99, 35.91], [-10.77, 2.99, 35.91], [-9.3, 1.24, 36.28], [-5.49, 2.32, 34.67], [-10.81, 1.57, 33.16], [-7.8, 1.57, 33.16], [-9.3, 3.33, 33.15], [-5.49, 2.37, 31.68], [-7.81, 3.18, 30.22], [-10.77, 3.17, 30.16], [-9.24, 1.34, 30.12], [-5.74, 2.35, 28.54], [-10.77, 1.44, 27.24], [-7.92, 1.74, 26.23], [-9.39, 3.26, 27.2], [-4.83, 3.02, 26.19], [-11.65, 0.27, 35.91], [-14.58, 0.27, 35.91], [-13.12, 3.96, 36.28], [-9.3, 5.04, 34.67], [-14.62, 4.28, 33.16], [-11.62, 4.28, 33.16], [-13.12, 0.62, 33.15], [-9.31, 5.09, 31.68], [-11.56, 0.46, 30.17], [-14.6, 0.45, 30.23], [-13.07, 4.1, 30.19], [-9.2, 5.03, 28.61], [-14.6, 4.43, 27.11], [-11.7, 4.08, 27.01], [-12.94, 0.55, 27.28], [-9.53, 5.05, 25.67], [-0.2, 2.99, 35.91], [-3.14, 2.99, 35.91], [-1.67, 1.24, 36.28], [-13.12, 2.32, 34.67], [-3.17, 1.57, 33.16], [-0.17, 1.57, 33.16], [-1.67, 3.33, 33.15], [-13.12, 2.37, 31.68], [-0.16, 3.18, 30.14], [-3.23, 3.3, 30.26], [-1.7, 1.44, 30.22], [-13.1, 2.34, 28.71], [-2.97, 2.13, 27.85], [-0.27, 1.77, 27.38], [-1.56, 3.7, 26.9], [-13.51, 2.07, 25.79]], "largest_force_eV_per_A": 0.051}, "notes_on_the_results": {"warnings": ["Alone, the slab of Pd₃S has rearranged, moving an atom of Pd by 2.4 Å. Its bare levels are that slab's, and the work is measured against it.", "The joined cell is the search's own, and wasn't started again from the lower bare film, so it may not be the lowest. A lower one would have a higher work, and could have another line-up and dipole.", "The comparison with measurements had each search's own bare slabs and joined cell, so it doesn't test a work that is found this way."]}, "run_times": ["structure search with the learned potential PET-MAD and D3 (208 atoms): 819 s on 16 vCPUs (AMD EPYC).", "r²SCAN+rVV10 potentials and edges of a bulk crystal in our DFT code (8 atoms): 5 s on 16 vCPUs (AMD EPYC).", "HSE06 band edges of a bulk crystal in our DFT code (8 atoms): 7 s on 16 vCPUs (AMD EPYC).", "r²SCAN+rVV10 relaxation of a slab in our DFT code, 7 runs (64 to 208 atoms): 140 to 1,822 s each on 16 vCPUs (AMD EPYC, Intel Xeon).", "r²SCAN+rVV10 single point of a slab in our DFT code, 7 runs (64 to 208 atoms): 47 to 694 s each on 16 vCPUs (AMD EPYC, Intel Xeon).", "r²SCAN+rVV10 relaxation of the film that starts from the table's slab in our DFT code (64 atoms): 779 s on 16 vCPUs (Intel Xeon).", "r²SCAN+rVV10 single point of the film that starts from the table's slab in our DFT code (64 atoms): 113 s on 16 vCPUs (Intel Xeon).", "HSE06 band edges of AlGaN₂, at listed points and over the zone, in our DFT code (8 atoms): 20 s on 16 vCPUs (Intel Xeon)."]}